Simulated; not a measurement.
{"formula": "Ti6MnP2", "space_group": "P-62m", "property": "orbital make-up of the electronic states", "method": {"name": "r²SCAN, with Löwdin's projections of the states", "program": "our DFT code", "known_error": "In our tests on 61 crystals, our DFT code and VASP agreed within 0.05 eV on a centre and 1 point on a share nine times in ten, but another choice of orbitals often changes a share by 10 to 60% of itself, and typically moves a centre by 0.1 eV, or by 0.3 for an early metal's d and 0.7 for a metal's p."}, "notes": ["Our DFT code projects the states on free atoms' orbitals, made orthogonal by Löwdin's method, and our own script averages over energy, so counts and shares are approximate.", "A shell's centre is the mean energy of the middle 80% of its filled states, over all its element's atoms, and its marks are the means around their 10% and 90% points. Its count includes its share of the bonds, so a formally empty shell has one too.", "Energies are from the Fermi level, and states are counted down to −12 eV, or −17 for Ti 3d and P 3p. A shell may have gaps between its marks, so its centre is a mean and needn't be a level. Weight in a distant band can pull a mark far out, and the centre too.", "Densities of states are of both spins, and are converged to about 5%, except beside narrow peaks and in dips. Those at the Fermi level are averaged over about 0.1 eV, so beside a steep edge they take in its tail.", "The rest of the states lies in shells that aren't named, such as most elements' outer s, or in no orbital, as between the atoms. Most metals' empty p shells aren't projected on, so their neighbours' counts and shares take in part of that weight.", "The remaining notes are on the crystal's structure and ground state.", "r²SCAN can give a metal moments that are too large, or that the real one lacks, and can choose the wrong order."], "values": {"filled_shells": {"Ti 3d": {"electrons_per_atom": 3.0, "centre_eV": -1.62, "lower_mark_eV": -4.3, "upper_mark_eV": -0.3}, "Mn 3d": {"electrons_per_atom": 5.9, "centre_eV": -2.16, "lower_mark_eV": -3.0, "upper_mark_eV": -0.7}, "P 3p": {"electrons_per_atom": 3.9, "centre_eV": -4.16, "lower_mark_eV": -5.6, "upper_mark_eV": -2.1}}, "states_at_the_fermi_level_per_eV_per_atom": 0.58, "mean_states_per_eV_per_atom_in_ranges_from_the_fermi_level": {"−1.5 to 0 eV": 0.95, "−0.3 to 0 eV": 0.81, "0 to 0.3 eV": 0.64, "0 to 1.5 eV": 0.8}, "shares_at_the_fermi_level_percent": {"Ti 3d": 80, "Mn 3d": 9, "P 3p": 2, "the rest": 8}, "states_at_the_fermi_level_per_eV_per_atom_of_its_element": {"Ti 3d": 0.69, "Mn 3d": 0.49, "P 3p": 0.057}}, "structure": {"cell": {"a": 6.766, "c": 3.397}, "sites": [["Ti", "3f", 0.4173, 0, 0], ["Ti", "3g", 0.7464, 0, 0.5], ["Mn", "1a", 0, 0, 0], ["P", "2d", "1/3", "2/3", 0.5]], "relaxed_in": "r²SCAN", "starting_structure": "a guess, made by putting other elements into a structure that a learned potential had relaxed, and scaling its cell"}, "ground_state": {"method": "r²SCAN", "program": "our DFT code", "energy_above_hull_meV_per_atom": 84, "magnetic_order": "ferromagnetic"}, "notes_on_the_results": {"notes": ["Within 1.5 eV of the Fermi level the density of states, per eV and atom and averaged over about 0.1 eV, is highest (1.21) at −0.90 eV. It stays above half of that from −1.23 to −0.03 eV. Within 1.5 eV of the Fermi level it is lowest (0.50) at −1.30 eV."]}, "run_times": {"this_property": ["Our DFT code, r²SCAN single point with density of states (9 atoms, 396 k-points, 2,299-point k-mesh for the density of states, spin-polarised): 72 s on 16 vCPUs (AMD EPYC)."]}}